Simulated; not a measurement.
{"material": "Im-3m Mo(110) on F-43m SiC(110)", "family": "metals on semiconductors and insulators", "design": {"substrate": "SiC", "film": "Mo", "fit": 1}, "method": "One abrupt interface between two stoichiometric slabs in vacuum, at 0 K, with the film strained to the substrate. Indices are on the axes of each space group's standard setting. Each crystal was relaxed beforehand in r²SCAN+rVV10 in VASP. The learned potential PET-MAD ranked its faces and endings, and with D3 chose the arrangement, and but for magnetic metals and some other magnets set the film's thinning and inner displacements and each slab's far face, which DFT holds as they are. r²SCAN+rVV10 in our DFT code (PAW, 480 eV, dipole correction) relaxed up to 6 Å on each side of the interface, and the same atoms of each slab alone, for up to three pairs of endings. The values are those of the pair with the highest work of separation less the cost of its two cuts, which is the potential's less what the bare slabs gain in DFT. Band edges are those of the unstrained bulk crystals in HSE06, plus any spin–orbit shift from r²SCAN in VASP, lined up by the atoms' potentials in each slab's middle, and followed to the interface along any field there.", "check_against_measurements": {"summary": "The barriers were compared with published measurements on 249 pairs, whatever face was measured and with a pair's two barriers related by its measured gap, and were 0.45 eV off for electrons and 0.53 for holes (root mean square), with the largest misses on wide gaps. Their differences between two substrates under one metal beat predicting none, though for electrons only narrowly without the gaps of over 5 eV, but those between two metals on one substrate didn't: they were 0.44 eV off against 0.38, though 70% of those measured at 0.2 eV or more had the right sign. The works were compared with those of 62 pairs, mostly from liquid drops on ceramics or glass and then raised by 28% (the median by which the solid metals' calculated surface energies exceed their liquids' measured surface tensions), and were 0.76 J/m² too high on average, most of all on nitrides, SiC and diamond, and their differences were worse than predicting none (1.04 against 0.54 J/m²). The dipole is unchecked. Where two metals' barriers were calculated to differ by 0.65 eV or more, the measured difference was typically a third of that, so a ranking of metals is the calculation's, and may not hold in real contacts. The 25 electron barriers that were calculated at 0.6 eV or less, with 1.5 eV or more for holes, were 0.5 eV too low on average. About a fifth of the library was added after this comparison: most of its magnets, ordered alloys and semimetals, every crystal of over 24 atoms, and those with Pr, Nd or a noble gas. Eleven electron barriers with those metals, seven of them Cr's, were then 0.77 eV off, or 0.43 without Cr on BN, which was 2.2 eV too low. Three more were stopped unfinished.", "properties": {"electron barrier": {"bar": "missed, with an error in a change of substrate of 0.63 eV, against a bar of 0.40 and 1.31 for predicting no change", "least_change_taken_as_resolved": "0.65 eV"}, "hole barrier": {"bar": "missed, with an error in a change of substrate of 0.80 eV, against a bar of 0.40 and 1.71 for predicting no change", "least_change_taken_as_resolved": "0.8 eV"}}, "failed": {"a barrier's change between two metals on one substrate": "an error of 0.44 eV, against a bar of 0.40 and 0.38 for predicting no change", "work of separation": "an error in a change of 1.04 J/m², against a bar of 0.45 and 0.54 for predicting no change"}}, "warnings": ["Nothing tests how far the two crystals would react in time, or whether this interface could be grown. Other faces, endings or oxygen contents can give very different values."], "caution": "Some of these results are doubtful; see the notes after them.", "substrate": {"formula": "SiC", "space_group": "F-43m", "lattice_lengths_A": [4.35, 4.35, 4.35], "face": "(110)", "cells_in_the_ending": 1, "outer_planes_before_relaxing": "SiC, SiC at 1.5 Å", "on_the_relaxed_bare_face": "each element's outermost atom lies at a depth of 0.0 Å for C and 0.2 Å for Si", "hse06_gap_eV": 2.22, "r2scan_rvv10_gap_without_spin_orbit_coupling_eV": 1.68, "spin_orbit_coupling_included": false, "bare_ionisation_energy_eV": 6.72, "bare_electron_affinity_eV": 4.5}, "film": {"formula": "Mo", "space_group": "Im-3m", "lattice_lengths_A": [3.149, 3.149, 3.149], "face": "(110)", "cells_in_the_ending": 1, "outer_planes_before_relaxing": "Mo, Mo at 2.2 Å", "note": "The lattice lengths are the unstrained crystal's, and the bare levels the strained film's.", "bare_work_function_eV": 4.77}, "fit": "2 cells of Mo(110) on 1 of SiC(110), with [001] along [1-10], in 13.4 Å² and 36 atoms; the film is strained by −2.3% and −2.3% in the plane and +1.6% along its normal", "values": {"electron_barrier_eV": 0.29, "hole_barrier_eV": 1.93, "work_of_separation_J_per_m2": 4.68, "shortest_distance_across_A": 2.28, "interface_dipole_eV": -0.01}, "standard_errors": {}, "definitions": {"electron_barrier_eV": "The substrate's conduction edge less the Fermi level.", "hole_barrier_eV": "The Fermi level less the substrate's valence edge.", "work_of_separation_J_per_m2": "The energy to part the interface into two relaxed slabs, with the film still strained.", "shortest_distance_across_A": "The shortest distance between an atom of the substrate and one of the film.", "interface_dipole_eV": "How far joining raises the film's levels against the substrate's, from where a common vacuum level puts them."}, "search": ["the learned potential PET-MAD, with D3's dispersion, relaxed 32 placings, and has a work of separation of 4.83 J/m² for this one", "SiC ends, before relaxing and in one cell of its face, in SiC, SiC at 1.5 Å"], "other_endings": [], "bonding": "shortest distance across 2.28 Å (Mo–C, the film's atom first); contacts within 1.17 times their covalent radii and 0.7 Å of both atoms' shortest: Mo–C 22.4 per nm² at 2.28–2.61 Å, Mo–Si 29.9 per nm² at 2.55–2.89 Å", "structure": {"cell_A": [[3.076, 0.0, 0.0], [0.0, 4.35, 0.0], [0.0, 0.0, 43.2]], "symbols": "Si C Si C Si C Si C Si C Si C Si C Si C Si C Si C Si C Si C Mo Mo Mo Mo Mo Mo Mo Mo Mo Mo Mo Mo", "substrate_atoms": 24, "positions_from_the_learned_potential_A": [[1.53, 1.95, 6.84], [3.07, 1.13, 6.6], [3.08, 0.0, 8.07], [1.54, 3.29, 8.11], [1.54, 2.17, 9.68], [3.07, 1.08, 9.65], [3.08, 0.0, 11.19], [1.54, 3.27, 11.2], [1.54, 2.18, 12.73], [0.0, 1.09, 12.73], [0.0, 0.0, 14.27], [1.54, 3.26, 14.27], [1.54, 2.18, 15.81], [0.0, 1.09, 15.81], [0.0, 0.0, 17.35], [1.54, 3.26, 17.35], [1.54, 2.17, 18.88], [3.07, 1.09, 18.88], [3.08, 4.35, 20.4], [1.54, 3.27, 20.43], [1.54, 2.18, 21.97], [0.0, 1.1, 21.92], [3.07, 0.03, 23.44], [1.54, 3.24, 23.52], [1.53, 2.23, 36.6], [3.07, 2.23, 34.41], [1.53, 2.23, 32.15], [3.07, 2.23, 29.89], [1.53, 2.23, 27.64], [3.05, 2.14, 25.28], [3.07, 0.05, 36.6], [1.53, 0.05, 34.41], [3.07, 0.05, 32.15], [1.53, 0.05, 29.91], [3.07, 0.05, 27.64], [1.53, 0.05, 25.49]], "relaxed_positions_A": [[1.53, 1.95, 6.84], [3.07, 1.13, 6.6], [3.08, 0.0, 8.07], [1.54, 3.29, 8.11], [1.54, 2.17, 9.68], [3.07, 1.08, 9.65], [3.08, 0.0, 11.19], [1.54, 3.27, 11.2], [1.54, 2.18, 12.73], [0.0, 1.09, 12.73], [0.0, 0.0, 14.27], [1.54, 3.26, 14.27], [1.54, 2.18, 15.81], [0.0, 1.09, 15.81], [0.0, 0.0, 17.35], [1.54, 3.26, 17.35], [1.54, 2.18, 18.89], [3.08, 1.09, 18.88], [3.08, 4.35, 20.41], [1.54, 3.26, 20.44], [1.54, 2.18, 21.99], [0.0, 1.1, 21.94], [3.08, 0.02, 23.46], [1.55, 3.22, 23.55], [1.53, 2.23, 36.61], [3.07, 2.23, 34.42], [1.53, 2.23, 32.16], [3.06, 2.24, 29.91], [1.53, 2.23, 27.63], [3.02, 2.12, 25.28], [3.07, 0.06, 36.61], [1.53, 0.06, 34.42], [3.07, 0.06, 32.16], [1.53, 0.06, 29.92], [3.06, 0.05, 27.67], [1.52, 0.02, 25.51]], "largest_force_eV_per_A": 0.068}, "notes_on_the_results": {"known_limit": "Against measurements of liquid metals on crystals with a gap, this method's works of separation did worse than predicting no change. They are those of ideal, clean faces, and can be many times the measured ones, above all on diamond, SiC and nitrides. Our DFT code often warns that a k-mesh, which is shifted off Γ, lacks the crystal's symmetry. For 107 bulk crystals with that warning, the HSE06 gaps were within 0.1 eV of VASP's. Its effect on the slabs is untested. ", "warnings": ["Alone, the slab of SiC has states deep in its gap, as a face that isn't fully reconstructed does. Its bare levels, the dipole and the work may therefore be far from a real surface's, and so may the line-up where the crystals hardly bond."]}, "run_times": ["structure search with the learned potential PET-MAD and D3 (36 atoms): 106 s on 16 vCPUs (AMD EPYC).", "r²SCAN+rVV10 potentials and edges of a bulk crystal in our DFT code (2 atoms): 6 s on 16 vCPUs (Intel Xeon).", "HSE06 band edges of a bulk crystal in our DFT code (2 atoms): 8 s on 16 vCPUs (Intel Xeon).", "r²SCAN+rVV10 relaxation of a slab in our DFT code, 3 runs (12 to 36 atoms): 34 to 140 s each on 16 vCPUs (AMD EPYC, Intel Xeon).", "r²SCAN+rVV10 single point of a slab in our DFT code, 3 runs (12 to 36 atoms): 14 to 76 s each on 16 vCPUs (AMD EPYC, Intel Xeon)."]}